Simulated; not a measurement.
{"property": "local vibrational modes of a defect", "host": "monoclinic ZrO₂", "formula": "ZrO2", "defect": "Ge on a site of Zr paired with N on a site of O", "symbol": "Ge_Zr–N_O", "charge": "+1", "space_group_of_the_host": "P2_1/c", "series": ["Local modes of N on a site of O paired with another defect, in monoclinic ZrO₂", "Local modes of Ge_Zr–N_O in monoclinic ZrO₂, by charge", "Local modes of Ge_Zr–N_O(+1) across hosts"], "method": "Every value is calculated by DFT, and not measured, in the plane-wave PAW program VASP 6.6.1, and is in the meta-GGA r²SCAN unless it's under another method's name. The cell has 72 sites, on the lattice of r²SCAN in our DFT code, with one mean-value k-point, a cutoff of 500 eV and the PAW files Ge_d, N_GW_new, O_GW_new and Zr_sv_GW. Its charge has a uniform background, and its forces no correction for that. Each run began with a rough one in PBEsol, from neutral atoms, whose mismatch in charge can set off a BRMIX warning there. The form and spin that it starts from were the lowest at this charge in HSE06, in a search of many sites, shapes and spins in our DFT code, on an earlier build, in which this charge is stable for some Fermi levels. That leaves out states whose carrier spreads into the host's bands. Such a search misses a lower form in about 4% of cases. r²SCAN relaxed that start, and moved the light atom (N#1) by ±0.02 Å along three axes. The other force constants began as the perfect supercell's in r²SCAN, with guessed springs for new bonds. Those that a local mode needs were then calculated, by further moves along it, until at least 95% of it lay along calculated moves. That analysis is by our own code. To compare methods, the screened hybrid HSE06 and the GGAs PBEsol and RPBE were each set to relax the defect in that cell, and to move it there along the highest of those modes, up to three (only the highest of a degenerate set), allowing for a small change in their shape. All keep that one lattice. Each method's own would change its values. There is no dispersion term, spin–orbit coupling, temperature or zero-point expansion of the lattice.", "lab_check": "For modes of heavier atoms, r²SCAN passed a check against 45 measured lines in semiconductors, with none in an oxide. It found no mode for one. Its harmonic values of the rest were 2.0% off on average and 9% at worst, and its changes between defects in one host were 8% off, with the right sign in 269 of the 270 that were over 3%. HSE06 was about 2% off, and PBEsol and RPBE 3 to 4% too low. Over both H and heavier atoms, 45 isotope shifts were 4.6% off. Most of the measured lines were read in abstracts, reviews and tables, and no mode in a gap of the host's bands was among them.", "known_error": "In 95 defects in oxides, nitrides and other crystals with wide gaps, a cell of about twice this size changed local modes by 0.5% on average and 2.6% at most, but for one that relaxed otherwise. A 2×2×2 k-mesh changed those of about 120 defects by 0.2% on average and 3% at most. Harder PAW files at 950 eV changed 115 defects' modes by 0.5% on average and 7% at most. Moving every atom changed three defects' by at most 0.2%. A mode near a band's edge can count as local in one cell and not in another, and one can be missed if it's weakly localised, above all in a gap, or if it lies mostly on a displaced neighbour. Under 1,000 cm⁻¹ HSE06's values, which come from its forces, are now and then rough. ", "definitions": "A local mode here lies outside the perfect crystal's phonon bands (over 1% above their top, or in a gap and 2.5% clear of them), and has at least 30% of its kinetic energy on the light atoms and their neighbours. The defect's other atoms may have modes of their own, which are given apart, and only where they were calculated and lie over 2% above the bands. The point group is that of the atoms within about 3 Å of the defect, to 0.05 Å. Modes that it makes degenerate are given as one, at their mean, since the cell's shape and its k-points can split them, and can lower the point group too. Wavenumbers are harmonic unless they're called anharmonic, and are for each element's commonest isotope. Whether a mode shows in infrared absorption or Raman scattering isn't calculated. A light atom's force constants and own wavenumbers are with every other atom held, along its three principal axes, and aren't lines of a spectrum. Its quartiles are those of the wavenumbers among which its kinetic energy along that axis is shared once all atoms move. Inside the host's bands these are rough, since they rest mostly on the perfect crystal's force constants, and are no sharp lines. A small v is a vacancy.", "notes": ["In the search this charge was stable over less than 0.15 eV of Fermi levels in HSE06, so it may not occur in equilibrium."], "structure_in_r²SCAN": {"shape": "One Ge lies 0.40 Å from a 7-fold site of Zr, with 4 O at 1.78 to 1.97 Å and 1 N at 1.88 Å. One N lies between the sites, with 1 O at 1.49 Å, 1 Ge at 1.88 Å and 2 Zr at 2.27 to 2.44 Å. A 3-fold site of O is empty, 2.34 Å from the Ge and 1.32 Å from the N. Those two atoms are 1.88 Å apart.", "point_group": "C1", "atoms_Å": {"N#1": "0.000 0.000 0.000", "O#2": "1.080 0.125 1.018", "Ge#3": "-0.203 1.638 -0.901", "Zr#4": "-0.535 -0.932 2.002", "Zr#5": "2.030 -1.293 -0.376"}, "largest_force_left_eV/Å": 0.007}, "electrons_in_r²SCAN": {"net_spin_μB": 0, "least_gap_within_one_spin_at_the_k_point_eV": 3.73, "energies_of_other_net_spins_above_it_unrelaxed_eV": {"2 μB": 3.87}}, "top_of_the_host's_phonon_bands_in_r²SCAN": "806 cm⁻¹, from the force constants of a perfect cell of 144 sites. Those lack the long-range field of the longest longitudinal optical waves, which may lie higher, or in a gap. Without that field a gap among the optical bands can also close, and a mode in it then isn't listed.", "local_modes": [{"r²SCAN_wavenumber_cm⁻¹": 860, "degeneracy": 1, "lies": "7% above the host's phonon bands", "motion": "It mainly stretches O#2–N#1.", "shares_of_its_kinetic_energy": {"N#1": 0.53, "O#2": 0.44}, "moves_for_a_longest_of_1": {"N#1": "-0.56 0.24 -0.79", "O#2": "0.57 0.22 0.59", "Ge#3": "0.00 -0.05 0.01"}, "changes_of_bonds_with_those_moves": {"N#1–O#2": 1.76, "N#1–Ge#3": -0.7, "N#1–Zr#4": 0.68, "N#1–Zr#5": 0.48}, "isotopes_in_r²SCAN": [{"change": "¹⁵N in place of ¹⁴N at N#1", "wavenumber_cm⁻¹": 845, "shift_cm⁻¹": -14.8}, {"change": "¹⁸O in place of ¹⁶O at O#2", "wavenumber_cm⁻¹": 839, "shift_cm⁻¹": -20.2}], "by_method_cm⁻¹": {"r²SCAN": 860, "HSE06": 925, "PBEsol": 873, "RPBE": 842}, "methods'_range_as_%_of_their_mean": 9.6}], "light_atoms_in_r²SCAN": [{"atom": "N#1", "neighbours_Å": {"O#2": 1.489, "Ge#3": 1.881, "Zr#4": 2.272, "Zr#5": 2.436}, "principal_axes": [{"axis": "0.29 -0.61 0.74", "force_constant_eV/Å²": 26.8, "own_wavenumber_cm⁻¹": 722, "quartiles_cm⁻¹": [690, 710, 860]}, {"axis": "0.64 0.70 0.33", "force_constant_eV/Å²": 17.0, "own_wavenumber_cm⁻¹": 574, "quartiles_cm⁻¹": [340, 540, 700]}, {"axis": "0.72 -0.37 -0.59", "force_constant_eV/Å²": 8.63, "own_wavenumber_cm⁻¹": 409, "quartiles_cm⁻¹": [330, 410, 450]}]}], "bonds_by_method_Å": {"N#1–O#2": {"r²SCAN": 1.489, "HSE06": 1.463, "PBEsol": 1.47, "RPBE": 1.494}}, "host_crystal": {"primitive_cell_Å": ["5.1534 0.0000 -0.0098", "0.0000 5.2249 0.0000", "-0.8617 0.0000 5.2606"], "supercell_matrices": {"72 sites": [[-1, 1, 1], [-1, -1, 1], [1, 0, 2]]}}, "run_times": ["r²SCAN relaxation, force constants and local modes, in VASP, in the small cell (72 atoms): 1,794 s on 16 vCPUs (Intel Xeon).", "HSE06 relaxation and displacements, in VASP, in the small cell (72 atoms): 2,772 s on 32 vCPUs (Intel Xeon).", "PBEsol relaxation and displacements, in VASP, in the small cell (72 atoms): 586 s on 16 vCPUs (Intel Xeon).", "RPBE relaxation and displacements, in VASP, in the small cell (72 atoms): 492 s on 16 vCPUs (AMD EPYC).", "r²SCAN single point at another spin, in VASP, in the small cell (72 atoms): 267 s on 16 vCPUs (AMD EPYC)."]}